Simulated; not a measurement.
{"material": "amorphous Si₅₈Y₃₅Al₇ oxynitride with 30% N", "family": "silicate, aluminate and oxynitride glasses", "design": {"Al": 7, "Mg": 0, "Sr": 0, "La": 0, "Y": 35, "Sc": 0, "Ta": 0, "Ti": 0, "nitrogen": 30}, "nominal_atomic_percent": {"Si": 22.69, "Y": 13.69, "Al": 2.74, "O": 42.62, "N": 18.27}, "method": "One small cell of this glass, which a learned potential quenched from the melt. r²SCAN in the DFT code relaxed the atoms without spin, in a cell whose volume the potential had set, and HSE06 was run on the result. A gap lies between a cell's highest filled and lowest empty levels at Γ, so tail and defect states count. The formation energy is from the elements' crystals and O₂ and N₂ molecules, with no correction. The quench is many orders of magnitude faster than any real melt's, and the glass has no hydrogen or pores, so a deposited film may be denser or lighter. This composition may crystallise, unmix or lose nitrogen when it is really melted.", "check_against_measurements": "None of these values has been checked against measurements.", "atoms_in_the_cell": {"Al": 2, "N": 15, "O": 33, "Si": 18, "Y": 11}, "shows_crystalline_order": false, "formation_energy_ev_per_atom": -2.606, "r2scan_gap_ev": 3.706, "hse06_gap_ev": 4.581, "relaxation": {"converged": true, "steps": 7, "energy_change_ev": -0.113, "largest_force_left_ev_per_angstrom": 0.029}, "structure_from_the_learned_potential": {"cubic_cell_side_angstrom": 10.07, "positions_angstrom": {"Al": [[4.635, 2.711, 6.397], [7.877, 7.729, 4.871]], "N": [[4.67, 7.403, 3.216], [6.129, 7.929, 5.506], [5.992, 9.99, 3.514], [8.393, 0.202, 2.198], [4.132, 0.384, 9.301], [5.526, 2.442, 4.787], [7.562, 6.597, 7.704], [4.597, 7.737, 0.546], [6.631, 2.268, 2.103], [8.336, 3.177, 4.07], [4.005, 9.789, 4.96], [7.73, 4.123, 7.654], [1.724, 4.859, 8.828], [1.651, 9.813, 7.918], [1.75, 2.068, 8.905]], "O": [[10.037, 7.691, 8.53], [0.944, 1.047, 1.816], [2.173, 6.887, 4.631], [7.991, 8.014, 0.537], [0.714, 3.643, 0.944], [6.1, 4.741, 3.247], [8.366, 5.328, 0.115], [2.652, 9.079, 2.216], [2.445, 7.437, 7.295], [6.094, 0.016, 0.707], [0.308, 5.267, 3.418], [8.779, 8.89, 5.855], [5.937, 8.56, 8.377], [5.553, 2.631, 7.895], [0.866, 2.987, 4.553], [7.688, 1.23, 7.038], [0.186, 1.673, 6.82], [0.787, 9.834, 4.072], [9.465, 0.592, 9.286], [7.949, 7.675, 3.074], [5.857, 5.235, 9.693], [3.848, 1.588, 2.845], [4.891, 6.306, 7.1], [3.309, 3.42, 0.58], [9.799, 4.716, 6.048], [2.29, 6.528, 1.976], [2.938, 4.649, 3.588], [7.416, 2.314, 9.53], [0.191, 8.426, 1.859], [3.644, 4.159, 6.272], [2.095, 7.598, 9.8], [3.282, 1.639, 6.86], [7.933, 5.971, 5.158]], "Si": [[6.75, 0.564, 2.175], [1.15, 9.658, 2.478], [1.887, 3.524, 9.83], [3.545, 7.737, 1.935], [8.623, 8.639, 1.896], [7.205, 2.491, 7.917], [4.744, 1.027, 4.07], [1.871, 5.865, 3.446], [5.074, 9.161, 9.794], [6.657, 3.198, 3.579], [7.318, 5.27, 8.937], [8.3, 5.337, 6.582], [2.956, 0.888, 8.282], [6.068, 7.384, 7.119], [9.708, 4.08, 4.432], [5.154, 8.693, 4.295], [1.52, 8.163, 8.413], [0.535, 1.038, 8.261]], "Y": [[1.631, 3.529, 6.797], [6.419, 6.439, 1.65], [4.588, 5.577, 4.821], [5.233, 2.284, 0.221], [9.024, 2.068, 1.011], [0.382, 6.193, 0.262], [2.157, 2.787, 2.648], [8.286, 8.968, 8.325], [3.629, 6.11, 8.866], [8.998, 0.951, 5.114], [2.117, 8.85, 5.565]]}}, "structure_relaxed_by_dft": {"cubic_cell_side_angstrom": 10.07, "positions_angstrom": {"Al": [[4.641, 2.692, 6.399], [7.881, 7.724, 4.885]], "N": [[4.651, 7.4, 3.248], [6.139, 7.929, 5.524], [5.996, 9.98, 3.514], [8.396, 0.185, 2.178], [4.12, 0.368, 9.294], [5.528, 2.441, 4.776], [7.583, 6.615, 7.671], [4.578, 7.75, 0.591], [6.631, 2.248, 2.107], [8.322, 3.182, 4.081], [4.009, 9.788, 4.967], [7.696, 4.145, 7.619], [1.752, 4.86, 8.858], [1.632, 9.813, 7.9], [1.756, 2.07, 8.895]], "O": [[10.051, 7.704, 8.511], [0.943, 1.033, 1.793], [2.101, 6.901, 4.634], [7.964, 7.968, 0.568], [0.725, 3.603, 0.947], [6.096, 4.736, 3.227], [8.435, 5.318, 0.039], [2.638, 9.078, 2.282], [2.498, 7.468, 7.318], [6.088, 0.023, 0.7], [0.316, 5.249, 3.392], [8.773, 8.901, 5.874], [5.933, 8.522, 8.408], [5.55, 2.632, 7.906], [0.838, 2.974, 4.557], [7.675, 1.245, 7.026], [0.178, 1.708, 6.829], [0.776, 9.866, 4.08], [9.435, 0.583, 9.25], [7.94, 7.693, 3.094], [5.894, 5.334, 9.686], [3.851, 1.564, 2.837], [4.908, 6.272, 7.103], [3.315, 3.378, 0.593], [9.793, 4.735, 6.036], [2.302, 6.508, 1.98], [2.929, 4.652, 3.61], [7.425, 2.36, 9.529], [0.188, 8.409, 1.871], [3.652, 4.14, 6.269], [2.096, 7.605, 9.803], [3.283, 1.637, 6.858], [7.911, 5.957, 5.126]], "Si": [[6.758, 0.544, 2.176], [1.128, 9.66, 2.492], [1.897, 3.509, 9.844], [3.519, 7.747, 1.972], [8.626, 8.623, 1.898], [7.199, 2.5, 7.921], [4.75, 1.017, 4.068], [1.868, 5.861, 3.458], [5.069, 9.154, 9.807], [6.651, 3.197, 3.567], [7.343, 5.31, 8.915], [8.29, 5.346, 6.559], [2.947, 0.876, 8.268], [6.061, 7.372, 7.124], [9.702, 4.086, 4.424], [5.164, 8.688, 4.318], [1.536, 8.171, 8.411], [0.53, 1.044, 8.259]], "Y": [[1.641, 3.544, 6.802], [6.415, 6.468, 1.644], [4.612, 5.558, 4.821], [5.226, 2.253, 0.231], [9.014, 2.047, 1.007], [0.418, 6.19, 0.255], [2.167, 2.76, 2.654], [8.299, 8.964, 8.232], [3.645, 6.142, 8.882], [9.001, 1.013, 5.133], [2.118, 8.873, 5.548]]}}, "run_times": ["a learned potential's quench at 7 K/ps in LAMMPS, 4 melts to a run, 4 runs (399 to 401 atoms): 5,465 to 5,911 s each on 4 vCPUs (AMD EPYC).", "a learned potential's quench of 6 small cells in LAMMPS (82 atoms): 222 s on 4 vCPUs (AMD EPYC).", "r²SCAN relaxation, 6 runs (79 to 82 atoms): 23 to 107 s each on 16 vCPUs (AMD EPYC, Intel Xeon).", "r²SCAN single point, 6 runs (79 to 82 atoms): 6 to 11 s each on 16 vCPUs (AMD EPYC).", "HSE06 single point, 6 runs (79 to 82 atoms): 14 to 26 s each on 16 vCPUs (AMD EPYC, Intel Xeon)."]}